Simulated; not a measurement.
{"film": "amorphous In–Zn oxide (In:Zn = 5:1)", "defect": "an oxygen vacancy", "series": "Oxygen vacancies in amorphous In–Zn oxide (In:Zn = 5:1), from site to site", "method": "Plane-wave PAW DFT in our DFT code, at the one k-point (¼, ¼, ¼) and at the film's own fixed lattice. r²SCAN found the structures, with the middle of a smooth cutoff at 330 eV in the searches and then at 540 eV. HSE06, DD-PBE0 and HISS are single points at those structures, at 510 eV. DD-PBE0 has 1/ε∞ = 0.244 of exact exchange, by the film's calculated ε∞, and HISS is a double range-separated hybrid. An even number of electrons was relaxed without spin, and then tested for a lower magnetic state in r²SCAN, but in the hybrids only at saddles with a narrow gap. \"HSE06, relaxed\" is no single point, but has each structure converged again in HSE06. At each charge DFT relaxed starting structures about the site, and for a full shell that stayed there a learned potential proposed more. The lowest form at the site was taken, which needn't be the lowest in the cell. Where hops were searched, it then settled, step by step, into any lower minimum that it reaches with its electrons kept, either over less than 0.2 eV or, if that minimum is no hop away, by a way no higher than its lowest hop. Values are for the settled form unless they say otherwise. A vacancy lies at that O site of the perfect film which is left over when all O are matched to those by the least movement, so it can move while trapped electrons stay on some of the same metals. An ionised one often settles at another site, and its main level then includes that move. Annealing, which wasn't done, would let an ionised one find lower sites and the glass close up further about it, and so raise its levels. A hop moves an O or H by over 1.5 Å to another site, or changes what an H is bonded to. It keeps any trapped electrons at every minimum and saddle on its way, and in r²SCAN has a barrier back of at least 0.15 eV. Its barrier is r²SCAN's highest saddle over the start, with no zero-point energy or correction for images. Where it has several, those within 0.1 eV of that one were tested too, and some lower ones, as where its prefactor is large. Its rate adds the waiting time over any of them that lengthens the wait by a quarter or more in some method. An untested one may still be the slowest. A rate is along that one way, and counts no time in any minimum but the start. A hop's end may fall further. A single hop may be undone, so these aren't the activation energies of diffusion. Climbing-image nudged elastic bands (NEBs) ran towards the likeliest neighbouring minima. A saddle was sought at each hump, and any that converged was relaxed down both sides, until saddles, or NEBs with no hump, joined the two ends, or a few rounds had run. The lowest hops found are given, with each sort of end in turn. Rates are from harmonic transition-state theory with quantum modes and no thermal expansion, times Skodje and Truhlar's tunnelling factor for a parabolic barrier. A prefactor is one saddle's rate divided by exp(−barrier/kT), so it includes the zero-point energy, which the barrier leaves out. Every method's rate has r²SCAN's prefactor, in which any other mode within 15 cm⁻¹ of zero counts as 15. The modes are the whole cell's, at the lower cutoff. Structures and charges are r²SCAN's. In, Ga and Zn count as bonded to O within 2.65, 2.35 and 2.5 Å, and to H within 2.45, 2.2 and 2.25. A bond to O is broken or made if it passes that by 0.15 Å on both sides. Coordinates are in Å from the O, the vacant site, the H or the middle of two H.", "film's_making": "The film is modelled by 7 cubic, periodic and stoichiometric cells of 174 atoms, with no surface and no hydrogen of their own. A learned potential cooled each from a melt, at 30 K/ps from 1,900 to 700 K, at no pressure. Most compositions were cooled more slowly, but those like this one then tend to crystallise. 1 more of this film's cells was dropped for beginning to crystallise. r²SCAN relaxed the cells to zero pressure, though a cube keeps a shear stress of about 1 GPa, and aged them: it put a vacancy (neutral, and +2) or a proton at each O, or a hydride beside each metal atom, relaxed, undid that and relaxed again, and kept any form that was over 0.04 eV lower with no O–O or metal–metal bond. A wider search can still find lower ones. A sputtered or ALD film isn't made so, and its structure may differ.", "known_errors": "At 34 sites r²SCAN's search was repeated with twice the effort and another seed. Of their 50 lowest barriers, 37 stayed within 0.05 eV. The rest moved by a median of 24%, and three several-fold, mostly as the defect began in another form. At the full cutoff and with opposite finite differences, 12 hops' r²SCAN prefactors moved by 0.08 of a decade (root mean square; 20%), but the harmonic approximation itself wasn't tested. Converged again in cells eight times as large, in r²SCAN at the lower cutoff, 61 barriers moved by 0.10 eV (root mean square; 12% of their mean), and most where the defect rearranges the film widely. Nine more had saddles whose filled level lay over r²SCAN's conduction edge or within 0.3 eV of it, and at least four of those ionised. Even with their electrons kept at the defect, the nine fell by 25% on average (17% in HSE06 at those structures), and two by over 75%. At the same structures, 31 r²SCAN barriers differed in VASP by 0.05 eV (root mean square; 6%). Against the RPA at the same structures, 36 barriers of defects with H were on average 12% lower in r²SCAN, and 7 to 8% in HSE06 and DD-PBE0, while HISS's scattered by 12%. For 24 of bare vacancies, the root mean square difference was 5% in HSE06 and DD-PBE0, 10% in r²SCAN and 14% in HISS. ", "lab_check": "We found no measured barrier or rate that is known to be this defect's, so these values are unchecked. Models of films' anneals and transistors' drift that were built on like calculations have missed their tests against measurements.", "cell": {"atoms": "In60 Zn12 O102", "side_Å": 13.25, "film's_density_g/cm³": 6.63}, "site": "cell 4, site 150 (In3), an O that was chosen at random, apart from its cell's others", "charges": [{"charge": "+2", "start": {"vacant_O_site_in_the_perfect_film": {"its_metals_(and_how_many_O_each_has)": "In at 2.02 Å (4 O), In at 2.05 Å (5 O), In at 2.10 Å (6 O)", "Bader_charge_e": -1.28, "electron's_potential_energy_over_the_mean_at_O_eV": -0.07}}, "search": "10 relaxations at neighbouring places, 39 NEBs and 42 saddles", "hops": [{"hop": "the vacancy moves", "saddles_on_the_way": 2, "at_the_highest": "a rearrangement on the way", "film's_change": {"furthest_move": "O by 2.05 Å", "move_over_0.5_Å": "5 O and 3 In", "bonds_broken": "5 In–O", "bonds_made": "3 In–O"}, "saddle": {"its_unstable_mode_moves_most": "In", "moving_O's_metals": "In at 2.15 Å (5 O), In at 2.17 Å (5 O), In at 2.25 Å (5 O)", "atoms_within_3.5_Å_of_the_moving_O_xyz": "O 0.00 0.00 0.00; In -0.61 -1.43 1.49; In -0.04 2.05 0.72; In 1.79 0.43 -1.29; O 1.42 2.39 -0.76; In -1.58 -0.37 -2.67; Zn 1.06 -2.88 -0.65; O -1.38 1.57 2.35; O 2.05 -1.57 -1.84; O -0.61 -3.19 0.18; O 1.00 -0.59 3.08; O 1.48 2.13 2.12; O 3.36 0.10 0.16; O -2.72 -1.23 1.65; In 2.67 0.34 2.11; O 2.25 -2.51 0.83", "imaginary_wavenumber_cm⁻¹": 74}, "end": {"metals_about_the_emptied_site": "In4"}, "end_over_the_start_eV": {"r²SCAN": 0.0, "HSE06": -0.2, "DD-PBE0": -0.19, "HISS": -0.35, "HSE06, relaxed": -0.19}, "barrier_eV": {"r²SCAN": 0.42, "HSE06": 0.29, "DD-PBE0": 0.3, "HISS": 0.22, "HSE06, relaxed": 0.31}, "barrier's_range_across_methods": {"eV": 0.19, "percent_of_their_mean": 62}, "zero-point_change_eV": 0.02, "rates": {"100 °C": {"prefactor_THz": 5.4, "log10_of_the_rate_per_second": {"r²SCAN": 7.1, "HSE06": 8.7, "DD-PBE0": 8.6, "HISS": 9.7, "HSE06, relaxed": 8.5}, "range_in_decades": 2.6}, "250 °C": {"prefactor_THz": 6.3, "log10_of_the_rate_per_second": {"r²SCAN": 8.8, "HSE06": 10.0, "DD-PBE0": 9.9, "HISS": 10.6, "HSE06, relaxed": 9.8}, "range_in_decades": 1.9}, "400 °C": {"prefactor_THz": 6.7, "log10_of_the_rate_per_second": {"r²SCAN": 9.7, "HSE06": 10.6, "DD-PBE0": 10.6, "HISS": 11.1, "HSE06, relaxed": 10.5}, "range_in_decades": 1.4}}}, {"hop": "the vacancy moves", "saddles_on_the_way": 4, "film's_change": {"furthest_move": "O by 2.10 Å", "move_over_0.5_Å": "4 O, 2 In and 2 Zn", "bonds_broken": "6 In–O and 3 Zn–O", "bonds_made": "3 In–O and 3 Zn–O"}, "saddle": {"its_unstable_mode_moves_most": "O", "moving_O's_metals": "In at 2.00 Å (5 O), In at 2.09 Å (5 O), Zn at 2.28 Å (5 O)", "atoms_within_3.5_Å_of_the_moving_O_xyz": "O 0.00 0.00 0.00; In 1.14 -1.64 -0.20; In -0.84 -0.13 1.90; Zn -0.93 1.99 -0.59; O 0.55 1.90 -1.75; O -1.97 1.48 1.07; O -0.99 -2.26 1.22; In 2.39 1.54 -0.84; O 2.71 -0.63 -1.15; O 0.90 0.16 3.03; In -2.10 -2.45 -0.56; O 2.58 -1.92 1.35", "imaginary_wavenumber_cm⁻¹": 96}, "end": {"metals_about_the_emptied_site": "In3"}, "end_over_the_start_eV": {"r²SCAN": 0.32, "HSE06": 0.25, "DD-PBE0": 0.26, "HISS": 0.3, "HSE06, relaxed": 0.25}, "barrier_eV": {"r²SCAN": 0.79, "HSE06": 0.72, "DD-PBE0": 0.73, "HISS": 0.7, "HSE06, relaxed": 0.74}, "barrier's_range_across_methods": {"eV": 0.09, "percent_of_their_mean": 12}, "zero-point_change_eV": 0.01, "other_saddles_that_slow_it": [{"over_r²SCAN's_highest_eV": {"r²SCAN": -0.03, "HSE06": -0.01, "DD-PBE0": -0.01, "HISS": 0.06}, "imaginary_wavenumber_cm⁻¹": 80, "zero-point_change_eV": 0.02, "prefactor_THz": {"100 °C": 0.47, "250 °C": 0.5, "400 °C": 0.52}}], "rates": {"100 °C": {"prefactor_THz": 2.2, "log10_of_the_rate_per_second": {"r²SCAN": 1.2, "HSE06": 2.0, "DD-PBE0": 1.8, "HISS": 1.4, "HSE06, relaxed": 1.7}, "range_in_decades": 0.8}, "250 °C": {"prefactor_THz": 2.4, "log10_of_the_rate_per_second": {"r²SCAN": 4.2, "HSE06": 4.8, "DD-PBE0": 4.7, "HISS": 4.4, "HSE06, relaxed": 4.6}, "range_in_decades": 0.6}, "400 °C": {"prefactor_THz": 2.5, "log10_of_the_rate_per_second": {"r²SCAN": 5.9, "HSE06": 6.3, "DD-PBE0": 6.2, "HISS": 6.0, "HSE06, relaxed": 6.2}, "range_in_decades": 0.4}}, "notes": ["Its rates count the other saddle given too, while the barrier and the prefactor beside them are those of r²SCAN's highest alone. A height over it is from single points at both saddles, as the search left them, with spin tested only at a narrow gap. Relaxed HSE06 takes HSE06's."]}, {"hop": "the vacancy moves", "saddles_on_the_way": 4, "film's_change": {"furthest_move": "O by 2.94 Å", "move_over_0.5_Å": "5 O, 3 In and 3 Zn", "bonds_broken": "9 In–O and 3 Zn–O", "bonds_made": "6 In–O and 2 Zn–O"}, "saddle": {"its_unstable_mode_moves_most": "O", "moving_O's_metals": "In at 1.97 Å (4 O), In at 2.07 Å (6 O)", "atoms_within_3.5_Å_of_the_moving_O_xyz": "O 0.00 0.00 0.00; In -1.21 0.90 1.27; In 1.42 -1.47 -0.30; O 1.37 -0.37 -2.24; O 2.34 -0.51 1.38; In -1.92 -2.18 -0.90; In 2.00 1.52 1.74; O -2.08 -0.55 -2.23; O -2.74 -0.46 1.38; O 0.10 -2.80 -1.40; Zn -0.31 -1.10 -2.99; O 0.01 1.18 2.99; In 0.88 1.58 -2.86; Zn 1.30 -1.83 2.54", "imaginary_wavenumber_cm⁻¹": 164}, "end": {"metals_about_the_emptied_site": "In3Zn"}, "end_over_the_start_eV": {"r²SCAN": -1.14, "HSE06": -1.26, "DD-PBE0": -1.26, "HISS": -1.4, "HSE06, relaxed": -1.3}, "barrier_eV": {"r²SCAN": 1.0, "HSE06": 1.03, "DD-PBE0": 1.04, "HISS": 1.15, "HSE06, relaxed": 0.98}, "barrier's_range_across_methods": {"eV": 0.17, "percent_of_their_mean": 16}, "zero-point_change_eV": -0.02, "rates": {"100 °C": {"prefactor_THz": 34.0, "log10_of_the_rate_per_second": {"r²SCAN": 0.0, "HSE06": -0.4, "DD-PBE0": -0.5, "HISS": -2.0, "HSE06, relaxed": 0.2}, "range_in_decades": 2.3}, "250 °C": {"prefactor_THz": 33.0, "log10_of_the_rate_per_second": {"r²SCAN": 3.9, "HSE06": 3.6, "DD-PBE0": 3.5, "HISS": 2.4, "HSE06, relaxed": 4.0}, "range_in_decades": 1.6}, "400 °C": {"prefactor_THz": 33.0, "log10_of_the_rate_per_second": {"r²SCAN": 6.0, "HSE06": 5.8, "DD-PBE0": 5.7, "HISS": 4.9, "HSE06, relaxed": 6.1}, "range_in_decades": 1.3}}}]}, {"charge": "0", "start": {"vacant_O_site_in_the_perfect_film": {"its_metals_(and_how_many_O_each_has)": "In at 2.02 Å (4 O), In at 2.05 Å (5 O), In at 2.10 Å (6 O)", "Bader_charge_e": -1.28, "electron's_potential_energy_over_the_mean_at_O_eV": -0.07}, "trapped_electrons": {"of_the_highest_filled_level": "In with 3 O has 13% (and gains 0.69 e), In with 4 O has 7% (and gains 0.35 e)", "closest_of_those_metals": "In–In at 3.03 Å, against 3.60 in the perfect film"}}, "search": "11 relaxations at neighbouring places, 9 NEBs and 11 saddles", "ionising": "It can give electrons to the conduction band. In r²SCAN the lowest such way found has its top 0.72 eV over the start. That is only an upper bound, and has no rate, since the band lies well over its true edge at this k-point.", "hops": "None with a converged saddle and its electrons trapped all the way was found within about 3.5 eV, which doesn't show that there is none.", "notes": ["1 of the lowest hops didn't hold at the full cutoff."]}], "note_on_the_runs": "A run of rough relaxations has up to four, with the time of all and the steps of the longest.", "run_times": ["rough r²SCAN relaxations of a search, in our DFT code, 6 runs (173 atoms): 233 to 623 s each on 8 vCPUs (AMD EPYC).", "rough r²SCAN bands, with their saddles and descents, in our DFT code, 48 runs (173 atoms): 128 to 1,994 s each on 8 vCPUs (AMD EPYC, AMD EPYC 9755, Intel Xeon).", "r²SCAN saddle search and single point, in our DFT code, 5 runs (173 atoms): 197 to 570 s each on 8 vCPUs (AMD EPYC, Intel Xeon).", "single points in HSE06, DD-PBE0, HISS, with the search for lower states, in our DFT code, 3 runs (173 atoms): 39 to 43 s each on one H100.", "HSE06 saddle search and single point, in our DFT code, 2 runs (173 atoms): 32 to 34 s each on one H100.", "r²SCAN relaxation and single point, in our DFT code, 4 runs (173 atoms): 181 to 361 s each on 8 vCPUs (AMD EPYC, Intel Xeon).", "HSE06 relaxation and single point, in our DFT code (173 atoms): 24 s on one H100.", "the whole cell's rough r²SCAN force constants, by finite differences, in our DFT code, 4 runs (173 atoms): 198 to 254 s each on one H100.", "single points in HSE06, DD-PBE0, HISS, with the search for lower states, in our DFT code, 5 runs (173 atoms): 37 to 107 s each on one H200.", "HSE06 relaxation and single point, in our DFT code, 3 runs (173 atoms): 20 to 24 s each on one H200.", "HSE06 saddle search and single point, in our DFT code, 2 runs (173 atoms): 31 to 72 s each on one H200.", "the whole cell's rough r²SCAN force constants, by finite differences, in our DFT code, 3 runs (173 atoms): 184 to 191 s each on one H200.", "single points in r²SCAN, HSE06, DD-PBE0, HISS, with the search for lower states, in our DFT code, 2 runs (173 atoms): 41 to 83 s each on one H100."]}